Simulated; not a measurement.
{"material": "I4mm BaSrTi₂O₆(110) [perovskite (100)] on I-42d ZnGeAs₂(100)", "family": "junctions of semiconductors and insulators", "design": {"substrate": "ZnGeAs2", "film": "BaSrTi2O6", "fit": 1}, "method": "One abrupt interface between two stoichiometric slabs in vacuum, at 0 K, with the film strained to the substrate. Indices are on the axes of each space group's standard setting. Each crystal was relaxed beforehand in r²SCAN+rVV10 in VASP. The learned potential PET-MAD ranked its faces and endings, and with D3 chose the arrangement, and but for magnetic metals and some other magnets set the film's thinning and inner displacements and each slab's far face, which DFT holds as they are. r²SCAN+rVV10 in our DFT code (PAW, 480 eV, dipole correction) relaxed up to 6 Å on each side of the interface, and the same atoms of each slab alone, for up to three pairs of endings. The values are those of the pair with the highest work of separation less the cost of its two cuts, which is the potential's less what the bare slabs gain in DFT. Band edges are those of the unstrained bulk crystals in HSE06, plus any spin–orbit shift from r²SCAN in VASP, lined up by the atoms' potentials in each slab's middle, and followed to the interface along any field there.", "check_against_measurements": {"summary": "The valence offsets were compared with published measurements on 103 pairs, whatever face was measured, and the conduction offsets on 40, many of them derived from measured gaps. They were 0.91 and 0.93 eV off (root mean square). Half of the valence offsets were within 0.38 eV, but 19 missed by over 1 eV, and the worst by 3.9 eV. Sorted afterwards, those with a face that is said to be made neutral by a partly filled plane, or with a warning of a field, did no better than predicting no change, and those with a gap of over 6 eV were about 1.2 eV off. The work and the dipole are unchecked. About a fifth of the library was added after this comparison: most of its magnets, ordered alloys and semimetals, every crystal of over 24 atoms, and those with Pr, Nd or a noble gas.", "properties": {"valence offset": {"bar": "missed, with a mean error in a change of 0.92 eV, against a bar of 0.35 and 1.76 for predicting no change", "least_change_taken_as_resolved": "0.95 eV"}, "conduction offset": {"bar": "missed, with a mean error in a change of 0.70 eV, against a bar of 0.35 and 1.42 for predicting no change", "least_change_taken_as_resolved": "0.95 eV"}}}, "warnings": ["BaSrTi₂O₆ is a small ordered cell, which stands for a crystal whose mixed atoms are usually disordered. Its gap and band edges may differ from a random one's by a few tenths of an eV.", "Nothing tests how far the two crystals would react in time, or whether this interface could be grown. Other faces, endings or oxygen contents can give very different values."], "caution": "Some of these results are doubtful; see the notes after them.", "substrate": {"formula": "ZnGeAs2", "space_group": "I-42d", "lattice_lengths_A": [5.655, 5.655, 11.166], "face": "(100)", "cells_in_the_ending": 1, "outer_planes_before_relaxing": "ZnGe, As₄ at 1.4 Å, Zn₂Ge₂ at 2.8 Å (the cut goes through a plane of Zn₂Ge₂, and leaves it partly filled, with ZnGe)", "on_the_relaxed_bare_face": "each element's outermost atom lies at a depth of 0.0 Å for Ge, 1.3 Å for Zn and 1.5 Å for As", "hse06_gap_eV": 1.02, "r2scan_rvv10_gap_without_spin_orbit_coupling_eV": 0.65, "spin_orbit_coupling_included": true, "bare_ionisation_energy_eV": 4.57, "bare_electron_affinity_eV": 3.55}, "film": {"formula": "BaSrTi2O6", "space_group": "I4mm", "lattice_lengths_A": [5.577, 5.577, 7.928], "face": "(110)", "cells_in_the_ending": 1, "outer_planes_before_relaxing": "Ti₂O₄, BaSrO₂ at 2.0 Å", "on_the_relaxed_bare_face": "each element's outermost atom lies at a depth of 0.0 Å for O, 0.1 Å for Ti, 1.8 Å for Sr and 1.9 Å for Ba", "note": "The lattice lengths are the unstrained crystal's, and the bare levels the strained film's.", "hse06_gap_eV": 3.31, "r2scan_rvv10_gap_without_spin_orbit_coupling_eV": 2.23, "spin_orbit_coupling_included": true, "bare_ionisation_energy_eV": 7.48, "bare_electron_affinity_eV": 4.17}, "fit": "2 cells of BaSrTi₂O₆(110) on 1 of ZnGeAs₂(100), with [1-11] along [010], in 63.1 Å² and 164 atoms; the film is strained by +1.2% and −0.2% in the plane and +0.1% along its normal", "values": {"valence_offset_eV": -2.88, "conduction_offset_eV": -0.59, "work_of_separation_J_per_m2": 1.2, "shortest_distance_across_A": 1.79, "interface_dipole_eV": 0.03, "alignment": "staggered (type II), with the lower conduction edge in BaSrTi₂O₆ and the higher valence edge in ZnGeAs₂"}, "standard_errors": {}, "definitions": {"valence_offset_eV": "The film's valence edge less the substrate's.", "conduction_offset_eV": "The film's conduction edge less the substrate's.", "work_of_separation_J_per_m2": "The energy to part the interface into two relaxed slabs, with the film still strained.", "shortest_distance_across_A": "The shortest distance between an atom of the substrate and one of the film.", "interface_dipole_eV": "How far joining raises the film's levels against the substrate's, from where a common vacuum level puts them."}, "search": ["the learned potential PET-MAD, with D3's dispersion, relaxed 64 placings of 4 pairs of endings, and has a work of separation of 1.22 J/m² for this one", "ZnGeAs₂ ends, before relaxing and in one cell of its face, in ZnGe, As₄ at 1.4 Å, Zn₂Ge₂ at 2.8 Å (the cut goes through a plane of Zn₂Ge₂, and leaves it partly filled, with ZnGe)", "BaSrTi₂O₆ ends, before relaxing and in one cell of its face, in Ti₂O₄, BaSrO₂ at 2.0 Å", "BaSrTi₂O₆'s indices are on its ordered cell's axes, and its (110) is the (100) face of its parent perovskite"], "other_endings": ["in the same DFT with BaSrTi₂O₆ ending in BaSrO₂, Ti₂O₄ at 2.0 Å, which ranks 0.20 J/m² behind: valence offset −2.83 eV, conduction offset −0.55 eV, dipole −3.03 eV and work of separation 0.98 J/m², with a bare ionisation energy of 4.37 eV for BaSrTi₂O₆ and O–Ge nearest across (its joined cell's furthest atom, of Ge, moved 0.62 Å; less sure, for a field in a slab and states deep in a bare slab's gap)", "in the same DFT with ZnGeAs₂ ending in As₂, Zn₂Ge₂ at 1.4 Å, As₄ at 2.8 Å (the cut goes through a plane of As₄, and leaves it partly filled, with As₂), which ranks 0.72 J/m² behind: valence offset −1.63 eV, conduction offset +0.66 eV, dipole +0.84 eV and work of separation 0.39 J/m², with a bare ionisation energy of 5.01 eV for ZnGeAs₂ and Ti–As nearest across (its joined cell's furthest atom, of Zn, moved 1.01 Å; less sure, for a field in a slab)"], "bonding": "shortest distance across 1.79 Å (O–Ge, the film's atom first); contacts within 1.17 times their covalent radii and 0.7 Å of both atoms' shortest: O–Ge 1.6 per nm² at 1.79 Å, O–Zn 1.6 per nm² at 1.98 Å, Ti–As 6.3 per nm² at 2.73–2.87 Å", "structure": {"cell_A": [[5.655, 0.0, 0.0], [0.0, 11.166, 0.0], [0.0, 0.0, 56.0]], "symbols": "Zn Ge As As As As Zn Zn Ge Ge As As As As Zn Zn Ge Ge As As As As Zn Zn Ge Ge As As As As Zn Zn Ge Ge As As As As Zn Zn Ge Ge As As As As Zn Zn Ge Ge As As As As Zn Zn Ge Ge As As As As Zn Ge Ba Sr O O O Ti Ti O O O Ba Sr O O O Ti Ti O O O Ba Sr O O O Ti Ti O O O Ba Sr O O O Ti Ti O O O Ba Sr O O O Ti Ti O O O Ba Sr O O O Ti Ti O O O Ba Sr O O O Ti Ti O O O Ba Sr O O O Ti Ti O O O Ba Sr O O O Ti Ti O O O Ba Sr O O O Ti Ti O O O", "substrate_atoms": 64, "positions_from_the_learned_potential_A": [[0.01, 0.01, 8.49], [5.21, 6.12, 6.98], [4.84, 4.76, 8.9], [1.71, 1.56, 8.63], [0.98, 6.55, 8.95], [4.01, 9.55, 8.79], [2.91, 5.55, 10.25], [0.16, 2.69, 10.16], [2.76, 0.02, 10.2], [5.58, 8.37, 10.29], [1.4, 9.75, 11.67], [4.2, 6.99, 11.73], [4.24, 1.41, 11.62], [1.44, 4.17, 11.66], [0.0, 0.0, 13.07], [2.83, 8.37, 13.07], [0.0, 5.58, 13.07], [2.83, 2.79, 13.07], [4.24, 4.19, 14.48], [1.42, 1.4, 14.49], [1.41, 6.98, 14.49], [4.24, 9.77, 14.49], [2.83, 5.58, 15.9], [5.66, 2.79, 15.9], [2.83, 0.0, 15.9], [0.0, 8.37, 15.9], [1.41, 9.77, 17.31], [4.24, 6.98, 17.32], [4.24, 1.4, 17.32], [1.41, 4.19, 17.32], [0.0, 0.0, 18.73], [2.83, 8.37, 18.73], [5.66, 5.58, 18.73], [2.83, 2.79, 18.73], [4.24, 4.19, 20.14], [1.42, 1.4, 20.14], [1.41, 6.98, 20.14], [4.24, 9.77, 20.15], [2.83, 5.58, 21.56], [0.0, 2.79, 21.56], [2.83, 0.0, 21.56], [0.0, 8.37, 21.56], [1.41, 9.77, 22.97], [4.24, 6.98, 22.97], [4.24, 1.4, 22.97], [1.41, 4.19, 22.97], [0.01, 0.01, 24.39], [2.81, 8.36, 24.37], [5.65, 5.58, 24.41], [2.84, 2.8, 24.38], [4.22, 4.19, 25.81], [1.44, 1.41, 25.79], [1.41, 7.0, 25.8], [4.24, 9.74, 25.74], [2.8, 5.61, 27.27], [0.02, 2.8, 27.21], [2.84, 11.11, 27.17], [5.58, 8.34, 27.23], [1.2, 9.95, 28.58], [4.44, 6.77, 28.66], [4.39, 1.2, 28.62], [1.19, 4.37, 28.69], [2.79, 8.33, 29.33], [2.76, 2.79, 29.3], [4.33, 9.9, 49.02], [1.5, 1.56, 48.74], [4.33, 1.49, 49.02], [1.5, 9.77, 49.01], [2.93, 8.45, 47.08], [4.32, 7.14, 47.12], [1.5, 9.92, 47.12], [0.07, 8.45, 47.08], [2.9, 0.07, 47.12], [0.1, 0.07, 47.12], [1.5, 1.52, 45.08], [4.33, 9.93, 45.08], [1.5, 9.84, 45.1], [4.33, 1.43, 45.1], [0.1, 0.04, 43.16], [1.49, 9.96, 43.14], [4.32, 7.17, 43.14], [2.91, 0.04, 43.17], [0.08, 8.41, 43.14], [2.93, 8.42, 43.15], [4.33, 9.9, 41.18], [1.5, 1.55, 41.17], [4.32, 1.46, 41.18], [1.5, 9.82, 41.18], [2.93, 8.42, 39.21], [4.32, 7.17, 39.2], [1.49, 9.96, 39.2], [0.08, 8.41, 39.22], [2.91, 0.04, 39.2], [0.1, 0.05, 39.2], [1.5, 1.52, 37.23], [4.33, 9.93, 37.23], [1.49, 9.84, 37.24], [4.33, 1.45, 37.24], [0.11, 0.06, 35.25], [1.51, 9.96, 35.31], [4.33, 7.17, 35.28], [2.9, 0.05, 35.29], [0.07, 8.43, 35.27], [2.94, 8.44, 35.31], [4.35, 9.88, 33.32], [1.59, 1.57, 33.25], [4.22, 1.51, 33.3], [1.54, 9.78, 33.32], [2.87, 8.44, 31.3], [4.46, 7.17, 31.4], [1.59, 9.98, 31.45], [0.06, 8.43, 31.4], [2.86, 0.06, 31.4], [0.12, 0.08, 31.51], [4.33, 4.31, 49.02], [1.5, 7.14, 48.74], [4.33, 7.07, 49.02], [1.5, 4.19, 49.01], [2.93, 2.87, 47.08], [4.32, 1.55, 47.12], [1.5, 4.34, 47.12], [0.07, 2.87, 47.08], [2.9, 5.66, 47.12], [0.1, 5.66, 47.12], [1.5, 7.1, 45.08], [4.33, 4.34, 45.08], [1.5, 4.26, 45.1], [4.33, 7.01, 45.1], [0.1, 5.63, 43.16], [1.49, 4.38, 43.14], [4.32, 1.58, 43.14], [2.91, 5.62, 43.17], [0.08, 2.83, 43.14], [2.93, 2.84, 43.15], [4.33, 4.32, 41.18], [1.5, 7.14, 41.17], [4.32, 7.04, 41.18], [1.5, 4.24, 41.18], [2.93, 2.84, 39.21], [4.32, 1.58, 39.2], [1.49, 4.38, 39.2], [0.08, 2.83, 39.22], [2.91, 5.62, 39.2], [0.1, 5.63, 39.2], [1.5, 7.11, 37.23], [4.33, 4.34, 37.23], [1.49, 4.25, 37.24], [4.33, 7.03, 37.24], [0.1, 5.63, 35.24], [1.5, 4.37, 35.28], [4.33, 1.59, 35.3], [2.89, 5.63, 35.27], [0.07, 2.84, 35.26], [2.94, 2.85, 35.3], [4.32, 4.3, 33.27], [1.57, 7.17, 33.27], [4.25, 7.1, 33.32], [1.54, 4.15, 33.3], [2.9, 2.83, 31.08], [4.56, 1.45, 31.44], [1.46, 4.52, 31.41], [0.06, 2.8, 31.4], [2.83, 5.66, 31.4], [0.09, 5.71, 31.53]], "relaxed_positions_A": [[0.01, 0.01, 8.49], [5.21, 6.12, 6.98], [4.84, 4.76, 8.9], [1.71, 1.56, 8.63], [0.98, 6.55, 8.95], [4.01, 9.55, 8.79], [2.91, 5.55, 10.25], [0.16, 2.69, 10.16], [2.76, 0.02, 10.2], [5.58, 8.37, 10.29], [1.4, 9.75, 11.67], [4.2, 6.99, 11.73], [4.24, 1.41, 11.62], [1.44, 4.17, 11.66], [0.0, 0.0, 13.07], [2.83, 8.37, 13.07], [0.0, 5.58, 13.07], [2.83, 2.79, 13.07], [4.24, 4.19, 14.48], [1.42, 1.4, 14.49], [1.41, 6.98, 14.49], [4.24, 9.77, 14.49], [2.83, 5.58, 15.9], [5.66, 2.79, 15.9], [2.83, 0.0, 15.9], [0.0, 8.37, 15.9], [1.41, 9.77, 17.31], [4.24, 6.98, 17.32], [4.24, 1.4, 17.32], [1.41, 4.19, 17.32], [0.0, 0.0, 18.73], [2.83, 8.37, 18.73], [5.66, 5.58, 18.73], [2.83, 2.79, 18.73], [4.24, 4.19, 20.14], [1.42, 1.4, 20.14], [1.41, 6.98, 20.14], [4.24, 9.77, 20.15], [2.83, 5.58, 21.56], [0.0, 2.79, 21.56], [2.83, 0.0, 21.56], [0.0, 8.37, 21.56], [1.41, 9.77, 22.97], [4.24, 6.98, 22.97], [4.24, 1.4, 22.97], [1.41, 4.19, 22.97], [0.01, 0.01, 24.39], [2.8, 8.35, 24.37], [5.65, 5.58, 24.4], [2.84, 2.8, 24.37], [4.22, 4.19, 25.81], [1.45, 1.4, 25.79], [1.4, 6.99, 25.81], [4.24, 9.73, 25.75], [2.8, 5.6, 27.25], [0.02, 2.79, 27.19], [2.84, 11.11, 27.17], [5.58, 8.34, 27.23], [1.21, 9.96, 28.59], [4.43, 6.77, 28.67], [4.38, 1.21, 28.63], [1.18, 4.38, 28.7], [2.77, 8.32, 29.35], [2.74, 2.78, 29.32], [4.33, 9.9, 49.02], [1.5, 1.56, 48.74], [4.33, 1.49, 49.02], [1.5, 9.78, 49.01], [2.93, 8.46, 47.08], [4.33, 7.14, 47.12], [1.5, 9.93, 47.12], [0.07, 8.46, 47.08], [2.9, 0.08, 47.12], [0.1, 0.08, 47.12], [1.5, 1.53, 45.08], [4.33, 9.93, 45.08], [1.5, 9.85, 45.11], [4.33, 1.43, 45.1], [0.1, 0.05, 43.16], [1.5, 9.96, 43.15], [4.33, 7.17, 43.15], [2.91, 0.04, 43.17], [0.08, 8.42, 43.15], [2.93, 8.43, 43.15], [4.33, 9.91, 41.18], [1.51, 1.56, 41.18], [4.32, 1.47, 41.18], [1.5, 9.83, 41.18], [2.93, 8.43, 39.21], [4.33, 7.17, 39.2], [1.5, 9.96, 39.2], [0.08, 8.42, 39.22], [2.91, 0.04, 39.2], [0.11, 0.05, 39.21], [1.5, 1.53, 37.23], [4.33, 9.93, 37.23], [1.49, 9.84, 37.24], [4.33, 1.45, 37.24], [0.11, 0.07, 35.25], [1.52, 9.97, 35.3], [4.34, 7.18, 35.27], [2.91, 0.06, 35.29], [0.08, 8.44, 35.27], [2.94, 8.45, 35.31], [4.35, 9.89, 33.31], [1.59, 1.58, 33.25], [4.22, 1.51, 33.3], [1.54, 9.8, 33.32], [2.87, 8.46, 31.32], [4.47, 7.18, 31.39], [1.59, 10.0, 31.43], [0.06, 8.44, 31.39], [2.86, 0.08, 31.4], [0.13, 0.1, 31.51], [4.33, 4.32, 49.02], [1.5, 7.15, 48.74], [4.33, 7.08, 49.02], [1.5, 4.2, 49.01], [2.93, 2.88, 47.08], [4.33, 1.56, 47.12], [1.5, 4.35, 47.12], [0.07, 2.88, 47.08], [2.9, 5.66, 47.12], [0.1, 5.66, 47.12], [1.5, 7.11, 45.08], [4.33, 4.35, 45.08], [1.5, 4.27, 45.11], [4.33, 7.02, 45.1], [0.1, 5.63, 43.16], [1.5, 4.38, 43.15], [4.33, 1.59, 43.15], [2.91, 5.63, 43.17], [0.08, 2.83, 43.15], [2.93, 2.84, 43.15], [4.33, 4.32, 41.18], [1.51, 7.14, 41.18], [4.32, 7.05, 41.18], [1.5, 4.24, 41.18], [2.93, 2.84, 39.21], [4.33, 1.59, 39.2], [1.5, 4.38, 39.2], [0.08, 2.83, 39.22], [2.91, 5.63, 39.2], [0.11, 5.64, 39.21], [1.5, 7.11, 37.23], [4.33, 4.35, 37.23], [1.49, 4.26, 37.24], [4.33, 7.04, 37.24], [0.1, 5.64, 35.24], [1.51, 4.38, 35.27], [4.34, 1.6, 35.29], [2.9, 5.64, 35.28], [0.07, 2.85, 35.27], [2.94, 2.86, 35.31], [4.32, 4.31, 33.26], [1.57, 7.18, 33.26], [4.26, 7.1, 33.32], [1.55, 4.16, 33.31], [2.92, 2.86, 31.1], [4.57, 1.47, 31.43], [1.47, 4.54, 31.41], [0.08, 2.82, 31.41], [2.84, 5.68, 31.41], [0.1, 5.73, 31.54]], "largest_force_eV_per_A": 0.009}, "notes_on_the_results": {"known_limit": "Our DFT code often warns that a k-mesh, which is shifted off Γ, lacks the crystal's symmetry. For 107 bulk crystals with that warning, the HSE06 gaps were within 0.1 eV of VASP's. Its effect on the slabs is untested. ", "warnings": ["ZnGeAs₂'s bare levels, and so the dipole, are those of its partly filled plane, and may be far from a real surface's. So may the line-up, where the crystals hardly bond.", "The slab of BaSrTi₂O₆ carries a field, by which its levels are put 0.32 eV lower at the interface than in its middle. The values are less sure for that."]}, "run_times": ["structure search with the learned potential PET-MAD and D3 (164 atoms): 739 s on 16 vCPUs (AMD EPYC).", "r²SCAN+rVV10 potentials and edges of a bulk crystal in our DFT code, 2 runs (8 to 10 atoms): 7 to 10 s each on 16 vCPUs (AMD EPYC, Intel Xeon).", "HSE06 band edges of a bulk crystal in our DFT code, 2 runs (8 to 10 atoms): 11 to 28 s each on 16 vCPUs (AMD EPYC, Intel Xeon).", "r²SCAN+rVV10 relaxation of a slab in our DFT code, 7 runs (64 to 164 atoms): 74 to 1,776 s each on 16 vCPUs (AMD EPYC, Intel Xeon).", "r²SCAN+rVV10 single point of a slab in our DFT code, 7 runs (64 to 164 atoms): 53 to 466 s each on 16 vCPUs (AMD EPYC, Intel Xeon)."]}